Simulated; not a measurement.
{"series": "Al clusters on Rh(111)", "what_changes": "the number of atoms", "about": "These values are gathered from the members' own records, and the series may have further members that aren't given here. A pair of members is compared in the methods that have both. The methods disagree on it if two put it in opposite orders, each by more than any stated margin, and it's otherwise too close to tell if one is within that margin. Signs are counted likewise. A percentage is null where the mean size is within the margin. Agreement between methods doesn't show that they're right.", "quantities": [{"quantity": "binding of the last atom, against a lone adatom, in eV", "methods_and_checks": ["Slab DFT in our DFT code, on the lowest flat and heaped clusters that a search with learned potentials and DFT found. Each semilocal method relaxed those, and any hybrid's or VASP's values are single points. A positive binding is a gain. One that breaks or much stretches a bond of the slab counts as reacted, and is used only where no other was found, or where most clusters react. A cluster is heaped if an atom sits on top of others, or stands over 1.2 Å above one and clearly further from the slab, so an upright one counts. Any other is called flat, and can be tilted, puckered or even three-dimensional. Either may be a saddle. This method missed our own marks against measurements. In r²SCAN+rVV10, dimers' binding on metals had a median error of 47% (0.09 eV; always guessing the measured median gives 34%), too strong in 6 of 14, with the right sign in 10 of 11 changes over 0.1 eV. Lone atoms' binding, nearly all on metals, had a median error of 26% (0.53 eV; always guessing the measured median gives 15%), too strong in 21 of 26, with the right sign in 48 of 62 changes over 0.1 eV. Whether the flat cluster of six is the lower gave the observed wetting in 50 of 59 pairs, and wrongly said 'wets' in 9 and 'does not wet' in 0, while guessing that metals alone are wetted gets 50. No nitride, silica or passivated face was among these. The search can miss a form's lowest cluster, and the slab, its mesh or a sheet's cell can be too small. A search of twice the effort from another seed, on 25 random pairs whose surface mostly stays intact, ended over 0.1 eV lower for 8 of 129 structures and as much higher for 1 (by at most 1.2 eV, or 11% of that one's binding against free atoms). It found 6 forms that the first hadn't, and missed 3. With a denser mesh (and a metal one layer thicker) or a wider sheet, the binding per atom of 12 clusters of four against free atoms moved by at most 0.09 eV (2%). Heaped less flat moved by at most 0.11 eV (10% of its mean size), but for one case whose new search missed the lowest heap, by 2.0 eV."], "members": [{"member": "2 atoms", "note": "Its own record lists doubts.", "PBEsol": 0.07, "r²SCAN+rVV10": 0.05, "RPBE": 0.09}, {"member": "3 atoms", "note": "Its own record lists doubts.", "PBEsol": 0.4, "r²SCAN+rVV10": 0.39, "RPBE": 0.39}, {"member": "4 atoms", "note": "Its own record lists doubts.", "RPBE": 0.13}, {"member": "5 atoms", "note": "Its own record lists doubts.", "PBEsol": 0.32, "RPBE": 0.31}, {"member": "6 atoms", "note": "Its own record lists doubts.", "PBEsol": 0.42, "r²SCAN+rVV10": 0.45, "RPBE": 0.42}]}, {"quantity": "energy per atom over the bulk metal, in eV", "methods_and_checks": ["Slab DFT in our DFT code, on the lowest flat and heaped clusters that a search with learned potentials and DFT found. Each semilocal method relaxed those, and any hybrid's or VASP's values are single points. A positive binding is a gain. One that breaks or much stretches a bond of the slab counts as reacted, and is used only where no other was found, or where most clusters react. A cluster is heaped if an atom sits on top of others, or stands over 1.2 Å above one and clearly further from the slab, so an upright one counts. Any other is called flat, and can be tilted, puckered or even three-dimensional. Either may be a saddle. This method missed our own marks against measurements. In r²SCAN+rVV10, dimers' binding on metals had a median error of 47% (0.09 eV; always guessing the measured median gives 34%), too strong in 6 of 14, with the right sign in 10 of 11 changes over 0.1 eV. Lone atoms' binding, nearly all on metals, had a median error of 26% (0.53 eV; always guessing the measured median gives 15%), too strong in 21 of 26, with the right sign in 48 of 62 changes over 0.1 eV. Whether the flat cluster of six is the lower gave the observed wetting in 50 of 59 pairs, and wrongly said 'wets' in 9 and 'does not wet' in 0, while guessing that metals alone are wetted gets 50. No nitride, silica or passivated face was among these. The search can miss a form's lowest cluster, and the slab, its mesh or a sheet's cell can be too small. A search of twice the effort from another seed, on 25 random pairs whose surface mostly stays intact, ended over 0.1 eV lower for 8 of 129 structures and as much higher for 1 (by at most 1.2 eV, or 11% of that one's binding against free atoms). It found 6 forms that the first hadn't, and missed 3. With a denser mesh (and a metal one layer thicker) or a wider sheet, the binding per atom of 12 clusters of four against free atoms moved by at most 0.09 eV (2%). Heaped less flat moved by at most 0.11 eV (10% of its mean size), but for one case whose new search missed the lowest heap, by 2.0 eV."], "members": [{"member": "2 atoms", "note": "Its own record lists doubts.", "PBEsol": -0.98, "r²SCAN+rVV10": -1.04, "RPBE": -0.84}, {"member": "3 atoms", "note": "Its own record lists doubts.", "PBEsol": -1.1, "r²SCAN+rVV10": -1.16, "RPBE": -0.96}, {"member": "4 atoms", "note": "Its own record lists doubts.", "PBEsol": -1.09, "r²SCAN+rVV10": -1.15, "RPBE": -0.95}, {"member": "5 atoms", "note": "Its own record lists doubts.", "PBEsol": -1.13, "r²SCAN+rVV10": -1.18, "RPBE": -0.98}, {"member": "6 atoms", "note": "Its own record lists doubts.", "PBEsol": -1.17, "r²SCAN+rVV10": -1.23, "RPBE": -1.02}], "agreement": {"margin": 0.04, "all methods": {"on_each_member's_sign": {"agree": 5, "disagree": 0}, "on_each_pair's_order": {"agree": 6, "disagree": 0, "too_close_to_tell": 4}}, "r²SCAN+rVV10 against PBEsol": {"on_each_member's_sign": {"agree": 5, "disagree": 0}, "on_each_pair's_order": {"agree": 6, "disagree": 0, "too_close_to_tell": 4}, "mean_difference": -0.058, "mean_absolute_difference_as_percent_of_the_mean_size": 5.3, "mean_absolute_difference_in_changes_between_members_as_percent_of_their_mean_size": 4.8}, "RPBE against PBEsol": {"on_each_member's_sign": {"agree": 5, "disagree": 0}, "on_each_pair's_order": {"agree": 6, "disagree": 0, "too_close_to_tell": 4}, "mean_difference": 0.144, "mean_absolute_difference_as_percent_of_the_mean_size": 13.2, "mean_absolute_difference_in_changes_between_members_as_percent_of_their_mean_size": 7.1}}}, {"quantity": "heaped less flat, for the whole cluster (positive if flat is lower), in eV", "methods_and_checks": ["Slab DFT in our DFT code, on the lowest flat and heaped clusters that a search with learned potentials and DFT found. Each semilocal method relaxed those, and any hybrid's or VASP's values are single points. A positive binding is a gain. One that breaks or much stretches a bond of the slab counts as reacted, and is used only where no other was found, or where most clusters react. A cluster is heaped if an atom sits on top of others, or stands over 1.2 Å above one and clearly further from the slab, so an upright one counts. Any other is called flat, and can be tilted, puckered or even three-dimensional. Either may be a saddle. This method missed our own marks against measurements. In r²SCAN+rVV10, dimers' binding on metals had a median error of 47% (0.09 eV; always guessing the measured median gives 34%), too strong in 6 of 14, with the right sign in 10 of 11 changes over 0.1 eV. Lone atoms' binding, nearly all on metals, had a median error of 26% (0.53 eV; always guessing the measured median gives 15%), too strong in 21 of 26, with the right sign in 48 of 62 changes over 0.1 eV. Whether the flat cluster of six is the lower gave the observed wetting in 50 of 59 pairs, and wrongly said 'wets' in 9 and 'does not wet' in 0, while guessing that metals alone are wetted gets 50. No nitride, silica or passivated face was among these. The search can miss a form's lowest cluster, and the slab, its mesh or a sheet's cell can be too small. A search of twice the effort from another seed, on 25 random pairs whose surface mostly stays intact, ended over 0.1 eV lower for 8 of 129 structures and as much higher for 1 (by at most 1.2 eV, or 11% of that one's binding against free atoms). It found 6 forms that the first hadn't, and missed 3. With a denser mesh (and a metal one layer thicker) or a wider sheet, the binding per atom of 12 clusters of four against free atoms moved by at most 0.09 eV (2%). Heaped less flat moved by at most 0.11 eV (10% of its mean size), but for one case whose new search missed the lowest heap, by 2.0 eV."], "members": [{"member": "4 atoms", "note": "Its own record lists doubts.", "PBEsol": 1.79, "r²SCAN+rVV10": 1.84, "RPBE": 1.45}, {"member": "5 atoms", "note": "Its own record lists doubts.", "PBEsol": 2.06, "r²SCAN+rVV10": 2.08, "RPBE": 1.69}, {"member": "6 atoms", "note": "Its own record lists doubts.", "PBEsol": 2.54, "r²SCAN+rVV10": 2.63, "RPBE": 2.17}], "agreement": {"margin": 0.05, "all methods": {"on_each_member's_sign": {"agree": 3, "disagree": 0}, "on_each_pair's_order": {"agree": 3, "disagree": 0}}, "r²SCAN+rVV10 against PBEsol": {"on_each_member's_sign": {"agree": 3, "disagree": 0}, "on_each_pair's_order": {"agree": 3, "disagree": 0}, "mean_difference": 0.0533, "mean_absolute_difference_as_percent_of_the_mean_size": 2.5, "mean_absolute_difference_in_changes_between_members_as_percent_of_their_mean_size": 9.3}, "RPBE against PBEsol": {"on_each_member's_sign": {"agree": 3, "disagree": 0}, "on_each_pair's_order": {"agree": 3, "disagree": 0}, "mean_difference": -0.36, "mean_absolute_difference_as_percent_of_the_mean_size": 16.9, "mean_absolute_difference_in_changes_between_members_as_percent_of_their_mean_size": 4.0}}}]}